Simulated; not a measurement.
{"formula": "LaBi3V4O16", "space_group": "C222", "property": "Bader charges", "method": {"name": "r²SCAN, with Bader's analysis of the density", "program": "our DFT code", "known_error": "In our tests on over 100 crystals, our DFT code's and VASP's mean charges of an element differed by 0.01 e in the median, and by about 0.3 e at most, in perchlorates, where our DFT code's match a calculation with all the electrons."}, "notes": ["A Bader charge is not an oxidation state: in a salt it's usually smaller, and in an alloy it also counts how the atoms share the space.", "Our own script averages the atoms' charges, and gives any maximum of the density on a bond between two like atoms of a non-metal or metalloid to those atoms.", "The values leave out spin–orbit coupling.", "The remaining notes are on the crystal's structure and ground state.", "With spin–orbit coupling a gap in r²SCAN is usually too narrow, so it needn't be nearer the real one than the gap without."], "structure": {"cell": {"a": 6.47, "b": 10.374, "c": 10.4}, "sites": [["La", "2a", 0, 0, 0], ["Bi", "2c", 0.5, 0, 0.5], ["Bi", "4k", 0.25, 0.25, 0.253], ["V", "2b", 0, 0.5, 0], ["V", "2d", 0, 0, 0.5], ["V", "4k", 0.25, 0.25, 0.7449], ["O", "8l", 0.0803, 0.3406, 0.6559], ["O", "8l", 0.0806, 0.1613, 0.8346], ["O", "8l", 0.1663, 0.4093, 0.0904], ["O", "8l", 0.1682, 0.0903, 0.4099]], "relaxed_in": "r²SCAN", "starting_structure": "a guess, made by putting other elements into another crystal's structure, and relaxing or resizing it with learned potentials"}, "values": {"mean_charges_e": {"La": 2.26, "Bi": 2.15, "V": 2.25, "O": -1.11}, "mean_basin_volumes_Å3": {"La": 17.6, "Bi": 16.3, "V": 7.6, "O": 15.8}}, "ground_state": {"method": "r²SCAN", "program": "our DFT code", "energy_above_hull_meV_per_atom": 3, "magnetic_order": "none"}, "notes_on_the_results": {"notes": ["The remaining notes are on the crystal's structure and ground state.", "Without spin–orbit coupling, a wide gap in r²SCAN of an oxide of Bi is typically within about 10% of the measured edge of absorption."]}, "run_times": {"this_property": ["Our DFT code, r²SCAN single point with Bader charges (24 atoms, 108 k-points): 54 s on 4 vCPUs (AMD EPYC)."]}}